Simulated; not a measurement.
{"formula": "RbGdP2S6", "space_group": "P-1", "property": "effective masses", "method": {"name": "r²SCAN+rVV10 without spin–orbit coupling or phonons, as the bare bands' conductivity masses, averaged over each edge's carriers at 300 K", "program": "The DFT code and BoltzTraP2 26.3.1"}, "notes": ["A carrier's mass is the harmonic mean over directions.", "The distance to the next band is the least at one k-point, among the states within 0.1 eV of the edge.", "A density-of-states mass is that of one band with both spins which would hold as many carriers.", "Spin–orbit coupling on its heavy atoms can change the masses markedly.", "The moments are held in their order, which a real crystal may have lost at 300 K. Another order, even of nearly the same energy, can halve or double a heavy mass.", "Values are capped at 50 mₑ. A heavier mass is only rough, and the interpolation's noise can make it far too light.", "Coordinates of k are in the reciprocal axes of the conventional cell.", "The remaining notes are on the crystal's structure and ground state.", "The gap in r²SCAN+rVV10 is typically 20 to 30% too narrow, by our tests.", "r²SCAN+rVV10 can choose the wrong magnetic order, or give one to a crystal that really has none."], "caution": "Some of these results are doubtful; see the notes after them.", "structure": {"cell": {"a": 7.207, "b": 7.301, "c": 9.216, "alpha": 93.41, "beta": 91.95, "gamma": 90.88}, "sites": [["Rb", "2i", 0.0205, 0.0836, 0.2514], ["Gd", "2i", 0.4763, 0.6161, 0.2539], ["P", "2i", 0.1489, 0.5235, 0.9683], ["P", "2i", 0.448, 0.8867, 0.5649], ["S", "2i", 0.1491, 0.4949, 0.7492], ["S", "2i", 0.2232, 0.7725, 0.058], ["S", "2i", 0.2207, 0.7807, 0.4526], ["S", "2i", 0.3188, 0.3326, 0.0525], ["S", "2i", 0.3546, 0.311, 0.4503], ["S", "2i", 0.4203, 0.0048, 0.7654]], "relaxed_in": "r²SCAN+rVV10", "starting_structure": "a guess, made by putting other elements into another crystal's structure, and relaxing or resizing it with learned potentials"}, "values": {"electron_mass_mₑ": "over 50", "electron_masses_by_direction_mₑ": {"at 6° from [011]": 25, "at 7° from the normal to the bc plane": "over 50", "at 14° from [01−1]": "over 50"}, "electron_density_of_states_mass_mₑ": 17, "effective_density_of_conduction_states_at_300_K_per_cm3": 1.8e+21, "conduction_bottom_at": "zone-boundary point k = (0.5, 0, 0)", "distance_to_the_next_conduction_band_of_its_spin_eV": 0.0, "distance_to_the_conduction_bottom_of_the_other_spin_eV": 0.27, "hole_mass_mₑ": 1.4, "hole_masses_by_direction_mₑ": {"at 21° from [111]": 0.88, "at 23° from c": 1.4, "at 11° from [1−10]": 3.9}, "hole_density_of_states_mass_mₑ": 1.7, "effective_density_of_valence_states_at_300_K_per_cm3": 5.7e+19, "valence_top_at": "zone-boundary point k = (0.5, −0.5, 0)", "distance_to_the_next_valence_band_of_its_spin_eV": 0.16, "distance_to_the_valence_top_of_the_other_spin_eV": 0.01}, "ground_state": {"method": "r²SCAN+rVV10", "program": "dft", "energy_above_hull_meV_per_atom": 0, "magnetic_order": "ferromagnetic", "kind_of_order_is_decided_in_this_method": false}, "notes_on_the_results": {"notes": ["Electrons, whose edge lies at the zone-boundary point k = (0.5, 0, 0): 25.3 mₑ at 6° from [011], 110 at 7° from the normal to the bc plane and 230 at 14° from [01−1], with a harmonic mean of 57. Their density-of-states mass, that of one band with both spins which would hold as many carriers as all their valleys do, is 17.2 mₑ. At the edge's own wavevector, the next band of its spin lies 0.07 eV higher. Among the states within 0.1 eV of the edge, that vertical distance falls to zero. The other spin's edge lies about 0.27 eV higher.", "HSE06 puts the conduction bottom at zone-boundary point k = (0.5, 0, −0.5), so the electrons' masses may differ from these.", "The conduction bottom is probably gadolinium's empty 4f level, as it chiefly was in 161 of the 162 similar crystals with such heavy electrons whose edges we analysed. The electrons' masses then depend strongly on where that level falls, and in one repeat a second code's was nearly three times as heavy.", "The remaining notes are on the crystal's structure and ground state.", "The magnetic order is undecided, since the lowest states are too close to rank with confidence."], "on_the_method": {"known_error": "We have no test on magnets or on bands as narrow as its electrons', whose masses depend strongly on the functional, and whose real carriers often hop as small polarons."}}, "run_times": {"this_property": ["r²SCAN+rVV10 single point with band energies, 5 runs (20 atoms, 80 k-points, spin-polarised): from 42 s (bands at 61 k-points) to 99 s (bands at 296 k-points) on 16 vCPUs (Intel Xeon), summing to 6.1 min.", "BoltzTraP2, band interpolation and Boltzmann transport (20 atoms, 23 bands, 585 irreducible k-points): 12 s on 4 vCPUs (AMD EPYC).", "Together these used 98 vCPU-minutes."]}}